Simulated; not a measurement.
{"series": "Adsorption of the methylsilanes on bare α-Al₂O₃(0001)", "what_changes": "the number of methyl groups", "about": "These values are gathered from the members' own records, and the series may have further members that aren't given here. A pair of members is compared in the methods that have both. The methods disagree on it if two put it in opposite orders, each by more than any stated margin, and it's otherwise too close to tell if one is within that margin. Signs are counted likewise. A percentage is null where the mean size is within the margin. Agreement between methods doesn't show that they're right.", "quantities": [{"quantity": "adsorption energy, in eV", "methods_and_checks": ["Plane-wave PAW DFT, with one adsorbate in a periodic slab's cell. A learned potential proposed the poses, r²SCAN+rVV10 relaxed the best, and the other functionals took its lowest structure, which they relaxed again on metals and left as it was elsewhere, so another form may be lower in them. Each value is for the lowest structure found in which the adsorbate stays whole, counted from the clean slab and the free adsorbate, and is negative for binding. A member that reacted in every start, or in effect in its lowest structure, is missing. Reactions weren't searched for and no barrier was calculated, so a member with no remark on a lower product may be only metastable too. Members can also differ in their cell, as each one's coverage shows, and unlike surfaces in their slab's thickness and in how fully they're ended."], "members": [{"member": "SiH4", "note": "0.7 per nm²; H partly bonded to the surface's Al at 1.88 Å; the search also met a lower product of a reaction, at -1.11 eV in r²SCAN+rVV10; its class is unchecked against measurements", "r²SCAN+rVV10": -0.54, "rev-vdW-DF2": -0.48, "RPBE-D3": -0.49, "HSE06-D3": -0.64, "ωB97M-V": -0.53}, {"member": "SiHMe3", "note": "0.7 per nm²; H bonded to the surface's Al at 1.79 Å; the search also met a lower product of a reaction, at -1.24 eV in r²SCAN+rVV10; its class is unchecked against measurements", "r²SCAN+rVV10": -0.98, "rev-vdW-DF2": -0.88, "RPBE-D3": -0.96, "HSE06-D3": -1.14, "ωB97M-V": -0.97}, {"member": "SiMe4", "note": "0.7 per nm²; C partly bonded to the surface's Al at 2.38 Å; its class is unchecked against measurements", "r²SCAN+rVV10": -0.8, "rev-vdW-DF2": -0.66, "RPBE-D3": -0.72, "HSE06-D3": -0.93, "ωB97M-V": -0.8}], "agreement": {"margin": 0.05, "all methods": {"on_each_member's_sign": {"agree": 3, "disagree": 0}, "on_each_pair's_order": {"agree": 3, "disagree": 0}}, "rev-vdW-DF2 against r²SCAN+rVV10": {"on_each_member's_sign": {"agree": 3, "disagree": 0}, "on_each_pair's_order": {"agree": 3, "disagree": 0}, "mean_difference": 0.1, "mean_absolute_difference_as_percent_of_the_mean_size": 12.9, "mean_absolute_difference_in_changes_between_members_as_percent_of_their_mean_size": 18.2}, "RPBE-D3 against r²SCAN+rVV10": {"on_each_member's_sign": {"agree": 3, "disagree": 0}, "on_each_pair's_order": {"agree": 3, "disagree": 0}, "mean_difference": 0.05, "mean_absolute_difference_as_percent_of_the_mean_size": 6.5, "mean_absolute_difference_in_changes_between_members_as_percent_of_their_mean_size": 13.6}, "HSE06-D3 against r²SCAN+rVV10": {"on_each_member's_sign": {"agree": 3, "disagree": 0}, "on_each_pair's_order": {"agree": 3, "disagree": 0}, "mean_difference": -0.13, "mean_absolute_difference_as_percent_of_the_mean_size": 16.8, "mean_absolute_difference_in_changes_between_members_as_percent_of_their_mean_size": 13.6}, "ωB97M-V against r²SCAN+rVV10": {"on_each_member's_sign": {"agree": 3, "disagree": 0}, "on_each_pair's_order": {"agree": 3, "disagree": 0}, "mean_difference": 0.00667, "mean_absolute_difference_as_percent_of_the_mean_size": 0.9, "mean_absolute_difference_in_changes_between_members_as_percent_of_their_mean_size": 2.3}}}]}